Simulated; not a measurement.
{"material": "amorphous Si₇₅Sr₂₅ oxide", "family": "silicate, aluminate and oxynitride glasses", "design": {"Al": 0, "Mg": 0, "Sr": 25, "La": 0, "Y": 0, "Sc": 0, "Ta": 0, "Ti": 0, "nitrogen": 0}, "nominal_atomic_percent": {"Si": 27.27, "Sr": 9.09, "O": 63.64}, "method": "One small cell of this glass, which a learned potential quenched from the melt. r²SCAN in the DFT code relaxed the atoms without spin, in a cell whose volume the potential had set, and HSE06 was run on the result. A gap lies between a cell's highest filled and lowest empty levels at Γ, so tail and defect states count. The formation energy is from the elements' crystals and O₂ and N₂ molecules, with no correction. The quench is many orders of magnitude faster than any real melt's, and the glass has no hydrogen or pores, so a deposited film may be denser or lighter. This composition may crystallise or unmix when it is really melted.", "check_against_measurements": "None of these values has been checked against measurements.", "atoms_in_the_cell": {"O": 51, "Si": 22, "Sr": 7}, "shows_crystalline_order": false, "formation_energy_ev_per_atom": -3.033, "r2scan_gap_ev": 4.508, "hse06_gap_ev": 5.559, "relaxation": {"converged": true, "steps": 5, "energy_change_ev": -0.11, "largest_force_left_ev_per_angstrom": 0.056}, "structure_from_the_learned_potential": {"cubic_cell_side_angstrom": 10.647, "positions_angstrom": {"O": [[8.722, 3.677, 10.116], [2.967, 3.681, 8.809], [5.721, 10.176, 7.568], [8.558, 10.226, 4.565], [5.766, 10.531, 1.309], [0.314, 3.928, 8.673], [7.982, 1.745, 5.722], [6.072, 6.786, 5.027], [5.607, 6.973, 0.006], [0.16, 10.441, 3.298], [10.268, 7.598, 7.718], [8.607, 3.674, 7.457], [5.009, 3.183, 10.358], [9.72, 1.625, 8.82], [9.374, 8.158, 2.98], [8.215, 10.067, 7.225], [5.324, 3.659, 7.603], [9.033, 6.483, 5.746], [2.681, 10.597, 3.986], [2.105, 9.895, 0.365], [4.443, 8.888, 4.75], [4.269, 5.176, 1.295], [1.742, 3.701, 6.419], [4.229, 1.372, 8.733], [1.626, 7.161, 3.199], [7.286, 4.15, 5.158], [7.489, 8.572, 0.664], [1.624, 1.441, 1.943], [6.836, 4.511, 1.17], [10.012, 8.53, 10.272], [10.46, 8.764, 5.37], [3.249, 7.56, 0.568], [8.302, 0.374, 1.453], [1.568, 4.628, 4.08], [9.938, 3.572, 5.177], [3.836, 9.418, 9.13], [4.987, 7.3, 2.665], [1.245, 2.03, 4.481], [4.944, 0.974, 4.837], [1.512, 1.674, 8.005], [5.13, 2.876, 2.365], [7.026, 8.145, 8.69], [1.699, 7.872, 9.25], [9.253, 5.361, 1.556], [1.114, 6.541, 5.795], [0.443, 10.022, 8.478], [3.359, 10.457, 6.617], [10.257, 0.757, 6.378], [3.569, 6.258, 4.741], [7.263, 10.576, 9.675], [7.939, 6.142, 10.008]], "Si": [[7.068, 9.757, 8.311], [9.828, 9.303, 3.969], [1.652, 3.298, 7.987], [0.205, 8.463, 8.929], [4.76, 7.353, 4.322], [1.45, 0.833, 3.401], [0.172, 0.811, 7.88], [9.481, 3.25, 8.779], [8.465, 3.322, 5.837], [0.909, 3.494, 5.013], [7.187, 10.21, 0.652], [3.912, 10.412, 5.043], [10.348, 7.304, 6.112], [4.484, 3.026, 8.794], [7.054, 7.498, 10.213], [5.31, 3.915, 1.164], [8.242, 4.901, 0.428], [2.751, 8.724, 10.16], [1.936, 6.225, 4.411], [4.512, 6.782, 1.195], [8.736, 0.322, 5.999], [4.21, 10.545, 7.998]], "Sr": [[4.756, 3.491, 5.155], [7.994, 6.182, 3.604], [6.784, 1.133, 3.259], [7.065, 5.901, 7.096], [10.525, 0.203, 0.604], [3.741, 1.029, 0.867], [0.268, 7.116, 1.36]]}}, "structure_relaxed_by_dft": {"cubic_cell_side_angstrom": 10.647, "positions_angstrom": {"O": [[8.709, 3.68, 10.112], [2.956, 3.667, 8.824], [5.727, 10.185, 7.541], [8.573, 10.209, 4.578], [5.761, 10.531, 1.333], [0.296, 3.922, 8.677], [7.977, 1.735, 5.738], [6.062, 6.772, 5.01], [5.617, 6.969, 0.004], [0.168, 10.457, 3.322], [10.247, 7.588, 7.731], [8.588, 3.672, 7.468], [4.997, 3.18, 10.343], [9.711, 1.619, 8.83], [9.414, 8.19, 2.958], [8.225, 10.069, 7.24], [5.303, 3.663, 7.592], [9.043, 6.501, 5.726], [2.681, 10.586, 3.99], [2.107, 9.906, 0.339], [4.443, 8.874, 4.748], [4.257, 5.187, 1.279], [1.737, 3.708, 6.443], [4.228, 1.367, 8.711], [1.625, 7.163, 3.22], [7.298, 4.144, 5.164], [7.478, 8.574, 0.664], [1.63, 1.45, 1.984], [6.817, 4.527, 1.124], [10.017, 8.523, 10.277], [10.5, 8.745, 5.374], [3.261, 7.593, 0.555], [8.303, 0.37, 1.452], [1.545, 4.63, 4.091], [9.936, 3.56, 5.212], [3.847, 9.427, 9.12], [4.97, 7.292, 2.657], [1.259, 2.024, 4.523], [4.948, 0.956, 4.812], [1.499, 1.675, 8.021], [5.144, 2.896, 2.353], [7.016, 8.157, 8.683], [1.703, 7.873, 9.241], [9.229, 5.38, 1.528], [1.117, 6.521, 5.817], [0.44, 10.018, 8.488], [3.363, 10.452, 6.612], [10.25, 0.758, 6.384], [3.565, 6.238, 4.736], [7.235, 10.579, 9.69], [7.936, 6.149, 9.968]], "Si": [[7.06, 9.771, 8.319], [9.868, 9.295, 3.982], [1.641, 3.296, 7.999], [0.204, 8.455, 8.94], [4.743, 7.336, 4.313], [1.457, 0.835, 3.432], [0.162, 0.797, 7.891], [9.466, 3.241, 8.778], [8.461, 3.309, 5.854], [0.908, 3.493, 5.039], [7.178, 10.206, 0.666], [3.912, 10.399, 5.037], [10.365, 7.297, 6.13], [4.479, 3.018, 8.781], [7.063, 7.506, 10.203], [5.293, 3.926, 1.141], [8.227, 4.924, 0.403], [2.752, 8.74, 10.14], [1.932, 6.225, 4.424], [4.509, 6.793, 1.181], [8.736, 0.315, 5.999], [4.215, 10.539, 7.985]], "Sr": [[4.8, 3.486, 5.119], [8.0, 6.249, 3.567], [6.795, 1.116, 3.225], [7.087, 5.959, 7.065], [10.536, 0.182, 0.665], [3.731, 1.02, 0.903], [0.321, 7.067, 1.343]]}}, "run_times": ["a learned potential's quench at 7 K/ps in LAMMPS, 4 melts to a run, 4 runs (399 to 401 atoms): 3,678 to 4,026 s each on 4 vCPUs (AMD EPYC).", "a learned potential's quench of 6 small cells in LAMMPS (80 atoms): 277 s on 4 vCPUs (AMD EPYC).", "r²SCAN relaxation, 6 runs (80 to 82 atoms): 20 to 71 s each on 16 vCPUs (AMD EPYC, Intel Xeon).", "r²SCAN single point, 6 runs (80 to 82 atoms): 4 to 12 s each on 16 vCPUs (AMD EPYC).", "HSE06 single point, 6 runs (80 to 82 atoms): 11 to 41 s each on 16 vCPUs (AMD EPYC, Intel Xeon)."]}